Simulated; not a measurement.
{"property": "local vibrational modes of a defect", "host": "bixbyite Y₂O₃", "formula": "Y2O3", "defect": "an interstitial O", "symbol": "O_i", "charge": "0", "space_group_of_the_host": "Ia-3", "series": ["Local modes of an interstitial atom in bixbyite Y₂O₃", "Local modes of O_i in bixbyite Y₂O₃, by charge", "Local modes of O_i(0) across hosts"], "method": "Every value is calculated by DFT, and not measured, in the plane-wave PAW program VASP 6.6.1, and is in the meta-GGA r²SCAN unless it's under another method's name. The cell has 80 sites, on the lattice of r²SCAN in our DFT code, with one mean-value k-point, a cutoff of 500 eV and the PAW files O_GW_new and Y_sv. Each run began with a rough one in PBEsol. The form and spin that it starts from were the lowest at this charge in HSE06, in a search of many sites, shapes and spins in our DFT code, on an earlier build, in which this charge is stable for some Fermi levels. That leaves out states whose carrier spreads into the host's bands. Such a search misses a lower form in about 4% of cases. r²SCAN relaxed that start, and moved the light atom (O#1) by ±0.02 Å along three axes. The other force constants began as the perfect supercell's in r²SCAN, with guessed springs for new bonds. Those that a local mode needs were then calculated, by further moves along it, until at least 95% of it lay along calculated moves. That analysis is by our own code. To compare methods, the screened hybrid HSE06 and the GGAs PBEsol and RPBE were each set to relax the defect in that cell, and to move it there along the highest of those modes, up to three (only the highest of a degenerate set), allowing for a small change in their shape. All keep that one lattice. Each method's own would change its values. There is no dispersion term, spin–orbit coupling, temperature or zero-point expansion of the lattice.", "lab_check": "For modes of heavier atoms, r²SCAN passed a check against 45 measured lines in semiconductors, with none in an oxide. It found no mode for one. Its harmonic values of the rest were 2.0% off on average and 9% at worst, and its changes between defects in one host were 8% off, with the right sign in 269 of the 270 that were over 3%. HSE06 was about 2% off, and PBEsol and RPBE 3 to 4% too low. Over both H and heavier atoms, 45 isotope shifts were 4.6% off. Most of the measured lines were read in abstracts, reviews and tables, and no mode in a gap of the host's bands was among them.", "known_error": "In 95 defects in oxides, nitrides and other crystals with wide gaps, a cell of about twice this size changed local modes by 0.5% on average and 2.6% at most, but for one that relaxed otherwise. A 2×2×2 k-mesh changed those of about 120 defects by 0.2% on average and 3% at most. Harder PAW files at 950 eV changed 115 defects' modes by 0.5% on average and 7% at most. Moving every atom changed three defects' by at most 0.2%. A mode near a band's edge can count as local in one cell and not in another, and one can be missed if it's weakly localised, above all in a gap, or if it lies mostly on a displaced neighbour. Under 1,000 cm⁻¹ HSE06's values, which come from its forces, are now and then rough. ", "definitions": "A local mode here lies outside the perfect crystal's phonon bands (over 1% above their top, or in a gap and 2.5% clear of them), and has at least 30% of its kinetic energy on the light atoms and their neighbours. The defect's other atoms may have modes of their own, which are given apart, and only where they were calculated and lie over 2% above the bands. The point group is that of the atoms within about 3 Å of the defect, to 0.05 Å. Modes that it makes degenerate are given as one, at their mean, since the cell's shape and its k-points can split them, and can lower the point group too. Wavenumbers are harmonic unless they're called anharmonic, and are for each element's commonest isotope. Whether a mode shows in infrared absorption or Raman scattering isn't calculated. A light atom's force constants and own wavenumbers are with every other atom held, along its three principal axes, and aren't lines of a spectrum. Its quartiles are those of the wavenumbers among which its kinetic energy along that axis is shared once all atoms move. Inside the host's bands these are rough, since they rest mostly on the perfect crystal's force constants, and are no sharp lines. A small v is a vacancy.", "structure_in_r²SCAN": {"shape": "One O lies between the sites, with 1 O at 1.48 Å and 3 Y at 2.21 to 2.44 Å.", "point_group": "C1", "atoms_Å": {"O#1": "0.000 0.000 0.000", "O#2": "-0.907 -0.344 1.112", "Y#3": "-1.752 1.322 -0.264", "Y#4": "1.083 -1.919 -0.201", "Y#5": "0.928 0.854 2.083"}, "largest_force_left_eV/Å": 0.01}, "electrons_in_r²SCAN": {"net_spin_μB": 0, "least_gap_within_one_spin_at_the_k_point_eV": 4.8, "energies_of_other_net_spins_above_it_unrelaxed_eV": {"2 μB": 4.04}}, "top_of_the_host's_phonon_bands_in_r²SCAN": "619 cm⁻¹, from the force constants of a perfect cell of 160 sites. Those lack the long-range field of the longest longitudinal optical waves, which may lie higher, or in a gap. Without that field a gap among the optical bands can also close, and a mode in it then isn't listed.", "local_modes": [{"r²SCAN_wavenumber_cm⁻¹": 922, "degeneracy": 1, "lies": "49% above the host's phonon bands", "motion": "It mainly stretches O#2–O#1.", "shares_of_its_kinetic_energy": {"O#2": 0.59, "O#1": 0.4}, "moves_for_a_longest_of_1": {"O#1": "0.53 0.14 -0.62", "O#2": "-0.53 -0.35 0.77"}, "changes_of_bonds_with_those_moves": {"O#1–O#2": 1.81, "O#1–Y#3": 0.28, "O#1–Y#4": -0.2, "O#1–Y#5": 0.28}, "direction_of_O#1's_move": "10° from a ⟨110⟩ direction", "isotopes_in_r²SCAN": [{"change": "¹⁸O in place of ¹⁶O at O#1", "wavenumber_cm⁻¹": 902, "shift_cm⁻¹": -20.7}, {"change": "¹⁸O in place of ¹⁶O at O#2", "wavenumber_cm⁻¹": 892, "shift_cm⁻¹": -30.6}], "by_method_cm⁻¹": {"r²SCAN": 922, "HSE06": 1011, "PBEsol": 909, "RPBE": 879}, "methods'_range_as_%_of_their_mean": 14.2}], "light_atoms_in_r²SCAN": [{"atom": "O#1", "neighbours_Å": {"O#2": 1.476, "Y#3": 2.211, "Y#4": 2.212, "Y#5": 2.436}, "principal_axes": [{"axis": "0.76 -0.10 -0.65", "force_constant_eV/Å²": 24.7, "own_wavenumber_cm⁻¹": 648, "quartiles_cm⁻¹": [310, 580, 920]}, {"axis": "0.29 -0.84 0.47", "force_constant_eV/Å²": 17.3, "own_wavenumber_cm⁻¹": 543, "quartiles_cm⁻¹": [440, 590, 620]}, {"axis": "0.59 0.54 0.61", "force_constant_eV/Å²": 4.53, "own_wavenumber_cm⁻¹": 278, "quartiles_cm⁻¹": [240, 270, 300]}]}], "bonds_by_method_Å": {"O#1–O#2": {"r²SCAN": 1.476, "HSE06": 1.445, "PBEsol": 1.469, "RPBE": 1.49}}, "host_crystal": {"primitive_cell_Å": ["5.3045 5.3045 5.3045", "5.3045 -5.3045 -5.3045", "-5.3045 5.3045 -5.3045"], "supercell_matrices": {"80 sites": [[1, 0, 1], [0, 1, 1], [-1, -1, 0]]}}, "run_times": ["r²SCAN relaxation, force constants and local modes, in VASP, in the small cell (81 atoms): 2,512 s on 16 vCPUs (Intel Xeon).", "HSE06 relaxation and displacements, in VASP, in the small cell (81 atoms): 2,996 s on 32 vCPUs (Intel Xeon).", "PBEsol relaxation and displacements, in VASP, in the small cell (81 atoms): 485 s on 16 vCPUs (AMD EPYC).", "RPBE relaxation and displacements, in VASP, in the small cell (81 atoms): 723 s on 16 vCPUs (Intel Xeon).", "r²SCAN single point at another spin, in VASP, in the small cell (81 atoms): 293 s on 16 vCPUs (AMD EPYC)."]}